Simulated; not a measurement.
{"formula": "TaMoC", "space_group": "P4/nmm", "property": "Bader charges", "method": {"name": "r²SCAN, with Bader's analysis of the density", "program": "our DFT code", "known_error": "In our tests on over 100 crystals, our DFT code's and VASP's mean charges of an element differed by 0.01 e in the median, and by about 0.3 e at most, in perchlorates, where our DFT code's match a calculation with all the electrons."}, "notes": ["A Bader charge is not an oxidation state: in a salt it's usually smaller, and in an alloy it also counts how the atoms share the space.", "Our own script averages the atoms' charges, and gives any maximum of the density on a bond between two like atoms of a non-metal or metalloid to those atoms.", "Electrons between the atoms, as in an electride, count as an atom's unless the density has a maximum there.", "The values leave out spin–orbit coupling."], "structure": {"origin_choice": 2, "cell": {"a": 3.168, "c": 7.684}, "sites": [["Ta", "2c", 0.25, 0.25, 0.1437], ["Mo", "2c", 0.25, 0.25, 0.587], ["C", "2c", 0.25, 0.25, 0.8627]], "relaxed_in": "r²SCAN", "starting_structure": "a guess, made by putting other elements into another crystal's structure, and relaxing or resizing it with learned potentials"}, "values": {"mean_charges_e": {"Ta": 1.81, "Mo": 0.11, "C": -1.93}, "mean_basin_volumes_Å3": {"Ta": 11.7, "Mo": 15.8, "C": 11.1}}, "ground_state": {"method": "r²SCAN", "program": "our DFT code", "energy_above_hull_meV_per_atom": 3, "magnetic_order": "none"}, "run_times": {"this_property": ["Our DFT code, r²SCAN single point with Bader charges (6 atoms, 1,152 k-points): 13 s on 4 vCPUs (AMD EPYC)."]}}